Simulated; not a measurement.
{"formula": "Ti2Ir3Sn2", "space_group": "R3m", "property": "plasma frequency and Fermi velocity", "method": {"name": "r²SCAN", "program": "The DFT code and BoltzTraP2 26.3.1", "known_error": "In our tests on 28 metals, its plasma frequencies missed the measured ones by 13% in the median and were mostly too high, most of all in the magnets Fe and FeSn, at 1.7 and 2.6 times the measured."}, "notes": ["BoltzTraP2 interpolated the bands from 512 irreducible k-points. The sums over the Fermi surface are at 300 K, without spin–orbit coupling. The plasma frequency is Drude's, unscreened. All electrons are taken to have one mean free path λ, which isn't calculated. Correlations that make electrons heavier are left out.", "These are the figures of the magnetic order that is given, and can change much with that order.", "The remaining notes are on the crystal's structure and ground state.", "The magnetic orders were compared without spin–orbit coupling, which is strong on Ir, and can change which is lowest."], "caution": "The crystal's structure or ground state is in some doubt; see the notes after the results.", "values": {"plasma_frequency_eV": 1.58, "rms_fermi_velocity_1e5_m_per_s": 1.45, "resistivity_times_mean_free_path_1e-16_ohm_m2": 31.5, "lowest_plasma_frequency_eV": 1.31, "highest_plasma_frequency_eV": 2.02, "resistivity_times_mean_free_path_along_best_axis_1e-16_ohm_m2": 20.8, "resistivity_times_mean_free_path_along_worst_axis_1e-16_ohm_m2": 42.5, "spin_polarisation_of_current_percent": 100}, "structure": {"cell": {"a": 4.414, "c": 21.591}, "sites": [["Ti", "3a", 0, 0, 0], ["Ti", "3a", 0, 0, 0.4929], ["Ir", "3a", 0, 0, 0.1238], ["Ir", "3a", 0, 0, 0.6197], ["Ir", "3a", 0, 0, 0.8697], ["Sn", "3a", 0, 0, 0.2532], ["Sn", "3a", 0, 0, 0.742]], "relaxed_in": "r²SCAN", "starting_structure": "a guess, made by putting other elements into another crystal's structure, and relaxing or resizing it with learned potentials"}, "ground_state": {"method": "r²SCAN", "program": "dft", "energy_above_hull_meV_per_atom": 44, "magnetic_order": "ferromagnetic"}, "notes_on_the_results": {"notes": ["The plasma frequency is 1.31 eV in the ab plane and 2.02 along c, with a root mean square of 1.58.", "The resistivity times λ is 42.5 × 10⁻¹⁶ Ω m² in the ab plane and 20.8 along c, with a harmonic mean of 31.5.", "The mean plasma frequency is 1.58 eV for the majority spin and 0.05 eV for the minority spin, which add in squares. In these sums the two spins have 0.79 and 0.00 states per eV and atom. With one relaxation time, the current's spin polarisation is 100%, in favour of the majority spin.", "The remaining notes are on the crystal's structure and ground state.", "DFT often gives a metal weak moments that the real one lacks, so this one's may not be real."]}, "run_times": {"this_property": ["r²SCAN single point with band energies, 5 runs (7 atoms, 864 k-points, spin-polarised): from 19 s (bands at 169 k-points) to 37 s (bands at 320 k-points) on 16 vCPUs, summing to 2.3 min.", "BoltzTraP2, band interpolation and Boltzmann transport, 3 runs (7 atoms): from 5 s (7 bands, 169 irreducible k-points) to 7 s (8 bands, 512 irreducible k-points) on 4 vCPUs (AMD EPYC), summing to 18 s.", "Together these used 38 vCPU-minutes."]}}